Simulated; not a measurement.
{"formula": "CuNiCoSe4", "space_group": "Imma", "property": "magnetic ground state among collinear orders", "method": {"name": "r²SCAN", "program": "dft", "known_error": "On metals of V to Ni other than oxides and halides in our tests, it told rightly whether a magnet has a net moment or is an antiferromagnet in 82 of 96, made strong magnets' net moments 14% too large on average, and gave moments to 13 of 22 that have no magnetic order. Its competing phases and elements may have used any of our builds. Put on one zero, their energies agreed within 0.13 meV per atom in nine of ten, but about one magnetic run in fifty ended in another state."}, "notes": ["The moments are spins alone, and a site's is that within a sphere whose radius is about 0.4 of its atom's shortest bond.", "The polarisation is averaged over about 0.1 eV.", "Moments that are too large can reverse the polarisation's sign, as they do in iron.", "In our tests r²SCAN made most magnetic metals' net moments too large, a few by over half. A weak moment can be several times too large, and even a large one may not be real.", "Without a U, r²SCAN can turn an insulating sulfide or selenide with moments into a metal, as r²SCAN did GaV₄S₈ in our tests, though most such metals had no gap in HSE06 either."], "caution": "Some of these results are doubtful; see the notes after them.", "structure": {"cell": {"a": 7.039, "b": 7.138, "c": 9.982}, "sites": [["Cu", "4e", 0, 0.25, 0.6275], ["Ni", "4a", 0, 0, 0], ["Co", "4c", 0.25, 0.25, 0.25], ["Se", "8h", 0, 0.0265, 0.2401], ["Se", "8i", 0.2283, 0.25, 0.013]], "relaxed_in": "r²SCAN", "starting_structure": "a guess, made by putting other elements into another crystal's structure, and relaxing or resizing it with learned potentials"}, "values": {"magnetic_order": "ferromagnetic", "kind_of_order_is_decided_in_this_method": true, "net_moment_μB_per_formula_unit": 0.28, "magnetisation_T": 0.026, "site_moments_μB": {"Ni": 0.33}, "spin_polarisation_at_fermi_level_percent": 34, "list_of_orders": [{"order": "parallel spins", "energy_meV_per_magnetic_atom": -3.9}, {"order": "no moments", "energy_meV_per_magnetic_atom": 0}]}, "ground_state": {"method": "r²SCAN", "program": "dft", "energy_above_hull_meV_per_atom": 0}, "notes_on_the_results": {"notes": ["By their coarse meshes of k-points, the list's energies can be several meV off.", "DFT often gives a metal weak moments that the real one lacks, so this one's may not be real.", "This is the lowest state found from 13 collinear starts. The list's distances and energies, per Ni, are from rougher runs with fewer k-points, on the structure relaxed from parallel spins. With the two compared states relaxed and with the full k-points, the best other state lies 7.3 meV per Ni higher."]}}